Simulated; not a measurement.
{"formula": "Sr2Rh2Ge", "space_group": "Fdd2", "property": "Bader charges", "method": {"name": "r²SCAN, with Bader's analysis of the density", "program": "our DFT code", "known_error": "In our tests on over 100 crystals, our DFT code's and VASP's mean charges of an element differed by 0.01 e in the median, and by about 0.3 e at most, in perchlorates, where our DFT code's match a calculation with all the electrons."}, "notes": ["A Bader charge is not an oxidation state: in a salt it's usually smaller, and in an alloy it also counts how the atoms share the space.", "Our own script averages the atoms' charges, and gives any maximum of the density on a bond between two like atoms of a non-metal or metalloid to those atoms.", "Electrons between the atoms, as in an electride, count as an atom's unless the density has a maximum there."], "values": {"mean_charges_e": {"Sr": 1.29, "Rh": -1.13, "Ge": -0.33}, "mean_basin_volumes_Å3": {"Sr": 19.9, "Rh": 26.9, "Ge": 22.7}}, "structure": {"cell": {"a": 10.41, "b": 15.026, "c": 5.941}, "sites": [["Sr", "16b", 0.0791, 0.2013, 0], ["Rh", "16b", 0.0942, 0.1299, 0.4917], ["Ge", "8a", 0, 0, 0.2963]], "relaxed_in": "r²SCAN", "starting_structure": "a guess, made by putting other elements into another crystal's structure, and relaxing or resizing it with learned potentials"}, "ground_state": {"method": "r²SCAN", "program": "our DFT code", "energy_above_hull_meV_per_atom": 0, "magnetic_order": "none"}, "run_times": {"this_property": ["Our DFT code, r²SCAN single point with Bader charges (10 atoms, 480 k-points): 18 s on 16 vCPUs (AMD EPYC)."]}}